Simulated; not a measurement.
{"series": "C at the Σ11 (113)[1-10] symmetric tilt boundary of fcc metals", "what_changes": "the host", "about": "These values are gathered from the members' own records, and the series may have further members that aren't given here. A pair of members is compared in the methods that have both. The methods disagree on it if two put it in opposite orders, each by more than any stated margin, and it's otherwise too close to tell if one is within that margin. Signs are counted likewise. A percentage is null where the mean size is within the margin. Agreement between methods doesn't show that they're right.", "quantities": [{"quantity": "segregation energy, in eV: the guest's lowest form at the boundary less its lowest in the bulk, so negative where it's bound", "methods_and_checks": ["r²SCAN relaxations, from a learned potential's search, with the other methods as single points on those structures, scaled to their own lattices. They're at 0 K, with one guest in a small periodic cell. In our tests on 14 cases in metals, twice the area moved the lowest segregation energy by 0.04 eV on average (6% of the mean size, and at most 0.20 eV), and the change in the work of separation by 0.05 eV on average (5% of the mean size, and at most 0.39 eV). Harder searches on other potentials found a form over 0.05 eV lower, in the bulk or at the boundary, in none of 40 random cases, and on the faces in 1 of 40. This sort missed its lab check, of segregation energies in metals. Differences between guests' enthalpies in one metal were off by 0.43 eV, or 139% of their measured size. The median of three of our higher-energy boundaries stood for a polycrystal. Ours is the lowest site's energy at 0 K, while a measurement is made hot, and averages over many sites."], "members": [{"member": "Cu", "r²SCAN": -0.76, "PBEsol": -0.79, "RPBE": -0.54}, {"member": "Rh", "r²SCAN": -0.3, "PBEsol": -0.42, "RPBE": -0.23}, {"member": "Ag", "r²SCAN": -0.31, "PBEsol": -0.4, "RPBE": -0.18}, {"member": "Ir", "note": "In PBEsol, at the boundary, there's no value. Another form or spin state lies over 0.05 eV below r²SCAN's lowest there, in that method.", "r²SCAN": -0.56, "RPBE": -0.5}, {"member": "Au", "r²SCAN": -0.55, "PBEsol": -0.72, "RPBE": -0.43}], "agreement": {"margin": 0.05, "all methods": {"on_each_member's_sign": {"agree": 5, "disagree": 0}, "on_each_pair's_order": {"agree": 7, "disagree": 0, "too_close_to_tell": 3}}, "RPBE against r²SCAN": {"on_each_member's_sign": {"agree": 5, "disagree": 0}, "on_each_pair's_order": {"agree": 7, "disagree": 0, "too_close_to_tell": 3}, "mean_difference": 0.12, "mean_absolute_difference_as_percent_of_the_mean_size": 24.2, "mean_absolute_difference_in_changes_between_members_as_percent_of_their_mean_size": 32.5}, "PBEsol against r²SCAN": {"on_each_member's_sign": {"agree": 4, "disagree": 0}, "on_each_pair's_order": {"agree": 5, "disagree": 0, "too_close_to_tell": 1}, "mean_difference": -0.102, "mean_absolute_difference_as_percent_of_the_mean_size": 21.4, "mean_absolute_difference_in_changes_between_members_as_percent_of_their_mean_size": 27.8}}}, {"quantity": "change in the ideal work of separation, in eV for each guest, when the boundary is parted into two free faces, with the guest in its lowest form on or just under either face", "methods_and_checks": ["r²SCAN relaxations, from a learned potential's search, with the other methods as single points on those structures, scaled to their own lattices. They're at 0 K, with one guest in a small periodic cell. In our tests on 14 cases in metals, twice the area moved the lowest segregation energy by 0.04 eV on average (6% of the mean size, and at most 0.20 eV), and the change in the work of separation by 0.05 eV on average (5% of the mean size, and at most 0.39 eV). Harder searches on other potentials found a form over 0.05 eV lower, in the bulk or at the boundary, in none of 40 random cases, and on the faces in 1 of 40. This sort passed its lab check, of the sign of a guest's effect on cohesion in metals. Most of those measurements are loose, and the size of the change is unchecked."], "members": [{"member": "Cu", "r²SCAN": -0.05, "PBEsol": 0.0, "RPBE": -0.08}, {"member": "Rh", "r²SCAN": -0.82, "PBEsol": -0.73, "RPBE": -0.75}, {"member": "Ag", "r²SCAN": 0.0, "PBEsol": -0.01, "RPBE": -0.05}, {"member": "Ir", "note": "In PBEsol, at the boundary, there's no value. Another form or spin state lies over 0.05 eV below r²SCAN's lowest there, in that method.", "r²SCAN": -1.77, "RPBE": -1.56}, {"member": "Au", "r²SCAN": -0.68, "PBEsol": -0.5, "RPBE": -0.64}], "agreement": {"margin": 0.05, "all methods": {"on_each_member's_sign": {"agree": 3, "disagree": 0, "too_close_to_tell": 2}, "on_each_pair's_order": {"agree": 9, "disagree": 0, "too_close_to_tell": 1}}, "RPBE against r²SCAN": {"on_each_member's_sign": {"agree": 3, "disagree": 0, "too_close_to_tell": 2}, "on_each_pair's_order": {"agree": 9, "disagree": 0, "too_close_to_tell": 1}, "mean_difference": 0.048, "mean_absolute_difference_as_percent_of_the_mean_size": 12.0, "mean_absolute_difference_in_changes_between_members_as_percent_of_their_mean_size": 14.4}, "PBEsol against r²SCAN": {"on_each_member's_sign": {"agree": 2, "disagree": 0, "too_close_to_tell": 2}, "on_each_pair's_order": {"agree": 5, "disagree": 0, "too_close_to_tell": 1}, "mean_difference": 0.0775, "mean_absolute_difference_as_percent_of_the_mean_size": 21.3, "mean_absolute_difference_in_changes_between_members_as_percent_of_their_mean_size": 19.7}}}]}